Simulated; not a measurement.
{"material": "Pm-3m HfRu(111) on P-3m1 TiS₂(0001)", "family": "metals on semiconductors and insulators", "design": {"substrate": "TiS2", "film": "HfRu", "fit": 1}, "method": "One abrupt interface between two stoichiometric slabs in vacuum, at 0 K, with the film strained to the substrate. Indices are on the axes of each space group's standard setting. Each crystal was relaxed beforehand in r²SCAN+rVV10 in VASP. The learned potential PET-MAD ranked its faces and endings, and with D3 chose the arrangement, and but for magnetic metals and some other magnets set the film's thinning and inner displacements and each slab's far face, which DFT holds as they are. r²SCAN+rVV10 in our DFT code (PAW, 480 eV, dipole correction) relaxed up to 6 Å on each side of the interface, and the same atoms of each slab alone, for up to three pairs of endings. The values are those of the pair with the highest work of separation less the cost of its two cuts, which is the potential's less what the bare slabs gain in DFT. Band edges are those of the unstrained bulk crystals in HSE06, plus any spin–orbit shift from r²SCAN in VASP, lined up by the atoms' potentials in each slab's middle, and followed to the interface along any field there.", "check_against_measurements": {"summary": "The barriers were compared with published measurements on 249 pairs, whatever face was measured and with a pair's two barriers related by its measured gap, and were 0.45 eV off for electrons and 0.53 for holes (root mean square), with the largest misses on wide gaps. Their differences between two substrates under one metal beat predicting none, though for electrons only narrowly without the gaps of over 5 eV, but those between two metals on one substrate didn't: they were 0.44 eV off against 0.38, though 70% of those measured at 0.2 eV or more had the right sign. The works were compared with those of 62 pairs, mostly from liquid drops on ceramics or glass and then raised by 28% (the median by which the solid metals' calculated surface energies exceed their liquids' measured surface tensions), and were 0.76 J/m² too high on average, most of all on nitrides, SiC and diamond, and their differences were worse than predicting none (1.04 against 0.54 J/m²). The dipole is unchecked. Where two metals' barriers were calculated to differ by 0.65 eV or more, the measured difference was typically a third of that, so a ranking of metals is the calculation's, and may not hold in real contacts. The 25 electron barriers that were calculated at 0.6 eV or less, with 1.5 eV or more for holes, were 0.5 eV too low on average. About a fifth of the library was added after this comparison: most of its magnets, ordered alloys and semimetals, every crystal of over 24 atoms, and those with Pr, Nd or a noble gas. Eleven electron barriers with those metals, seven of them Cr's, were then 0.77 eV off, or 0.43 without Cr on BN, which was 2.2 eV too low. Three more were stopped unfinished.", "properties": {"electron barrier": {"bar": "missed, with an error in a change of substrate of 0.63 eV, against a bar of 0.40 and 1.31 for predicting no change", "least_change_taken_as_resolved": "0.65 eV"}, "hole barrier": {"bar": "missed, with an error in a change of substrate of 0.80 eV, against a bar of 0.40 and 1.71 for predicting no change", "least_change_taken_as_resolved": "0.8 eV"}}, "failed": {"a barrier's change between two metals on one substrate": "an error of 0.44 eV, against a bar of 0.40 and 0.38 for predicting no change", "work of separation": "an error in a change of 1.04 J/m², against a bar of 0.45 and 0.54 for predicting no change"}}, "known_limit": "Against measurements of liquid metals on crystals with a gap, this method's works of separation did worse than predicting no change. They are those of ideal, clean faces, and can be many times the measured ones, above all on diamond, SiC and nitrides.", "warnings": ["Nothing tests how far the two crystals would react in time, or whether this interface could be grown. Other faces, endings or oxygen contents can give very different values."], "caution": "Some of these results are doubtful; see the notes after them.", "substrate": {"formula": "TiS2", "space_group": "P-3m1", "lattice_lengths_A": [3.412, 3.412, 5.724], "face": "(0001)", "cells_in_the_ending": 1, "outer_planes_before_relaxing": "S, Ti at 1.4 Å, S at 2.8 Å", "on_the_relaxed_bare_face": "each element's outermost atom lies at a depth of 0.0 Å for S and 1.4 Å for Ti", "hse06_gap_eV": 0.61, "r2scan_rvv10_gap_without_spin_orbit_coupling_eV": 0.12, "spin_orbit_coupling_included": false, "bare_ionisation_energy_eV": 6.28, "bare_electron_affinity_eV": 5.67}, "film": {"formula": "HfRu", "space_group": "Pm-3m", "lattice_lengths_A": [3.219, 3.219, 3.219], "face": "(111)", "cells_in_the_ending": 1, "outer_planes_before_relaxing": "Ru, Hf at 0.9 Å, Ru at 1.9 Å, Hf at 2.8 Å", "on_the_relaxed_bare_face": "each element's outermost atom lies at a depth of 0.0 Å for Ru and 0.7 Å for Hf", "note": "The lattice lengths are the unstrained crystal's, and the bare levels the strained film's.", "bare_work_function_eV": 4.17}, "fit": "4 cells of HfRu(111) on 7 of TiS₂(0001), with [01-1] along [5-4-10], in 70.6 Å² and 140 atoms; the film is strained by −0.9% and −0.9% in the plane and +1.0% along its normal", "values": {"electron_barrier_eV": 0.26, "hole_barrier_eV": 0.36, "work_of_separation_J_per_m2": 2.68, "shortest_distance_across_A": 2.29, "interface_dipole_eV": -1.76}, "standard_errors": {"electron_barrier_eV": 0.2, "hole_barrier_eV": 0.2, "interface_dipole_eV": 0.2}, "definitions": {"electron_barrier_eV": "The substrate's conduction edge less the Fermi level.", "hole_barrier_eV": "The Fermi level less the substrate's valence edge.", "work_of_separation_J_per_m2": "The energy to part the interface into two relaxed slabs, with the film still strained.", "shortest_distance_across_A": "The shortest distance between an atom of the substrate and one of the film.", "interface_dipole_eV": "How far joining raises the film's levels against the substrate's, from where a common vacuum level puts them.", "standard_errors": "Rough allowances for tied endings, a field in a slab, charge in r²SCAN's bands or a semimetal's gap on the k-mesh. They aren't statistical, and leave out the method's own error."}, "search": ["the learned potential PET-MAD, with D3's dispersion, relaxed 32 placings of 2 pairs of endings, and has a work of separation of 2.82 J/m² for this one", "TiS₂ ends, before relaxing and in one cell of its face, in S, Ti at 1.4 Å, S at 2.8 Å", "HfRu ends, before relaxing and in one cell of its face, in Ru, Hf at 0.9 Å, Ru at 1.9 Å, Hf at 2.8 Å"], "other_endings": ["in the same DFT with HfRu ending in Hf, Ru at 0.9 Å, Hf at 1.9 Å, Ru at 2.8 Å, which ranks 0.61 J/m² behind: electron barrier 0.23 eV, hole barrier 0.39 eV, dipole −2.66 eV and work of separation 2.04 J/m², with a bare work function of 3.23 eV for HfRu and Hf–S nearest across (its joined cell's furthest atom, of Ti, moved 0.40 Å; less sure, for charge in r²SCAN's own bands)"], "bonding": "shortest distance across 2.29 Å (Ru–S, the film's atom first); contacts within 1.17 times their covalent radii and 0.7 Å of both atoms' shortest: Ru–S 14.2 per nm² at 2.29–2.93 Å, Hf–S 9.9 per nm² at 2.53–2.74 Å", "structure": {"cell_A": [[-1.706, 8.865, 0.0], [-6.824, -5.91, 0.0], [0.0, 0.0, 48.0]], "symbols": "S Ti S S Ti S S Ti S S Ti S S Ti S S Ti S S Ti S S Ti S S Ti S S Ti S S Ti S S Ti S S Ti S S Ti S S Ti S S Ti S S Ti S S Ti S S Ti S S Ti S S Ti S S Ti S S Ti S S Ti S S Ti S S Ti S S Ti S S Ti S Hf Ru Hf Ru Hf Ru Hf Ru Hf Ru Hf Ru Hf Ru Hf Ru Hf Ru Hf Ru Hf Ru Hf Ru Hf Ru Hf Ru Hf Ru Hf Ru Hf Ru Hf Ru Hf Ru Hf Ru Hf Ru Hf Ru Hf Ru Hf Ru Hf Ru Hf Ru Hf Ru Hf Ru", "substrate_atoms": 84, "positions_from_the_learned_potential_A": [[-3.41, -1.98, 7.25], [-5.12, -2.97, 8.66], [-5.12, -0.99, 10.06], [-3.41, -1.97, 12.97], [-5.12, -2.96, 14.38], [-5.12, -0.98, 15.79], [-3.41, -1.97, 18.7], [-5.12, -2.96, 20.11], [-5.12, -0.98, 21.51], [-3.41, -1.97, 24.43], [-4.99, -2.93, 25.88], [-5.25, -0.95, 27.4], [-5.12, 0.98, 7.25], [-6.83, -0.01, 8.66], [-6.83, 1.97, 10.06], [-5.12, 0.98, 12.97], [-6.82, -0.0, 14.38], [-6.82, 1.97, 15.79], [-5.12, 0.98, 18.7], [-6.82, -0.0, 20.11], [-6.82, 1.97, 21.51], [-5.13, 0.93, 24.45], [-6.91, 0.01, 25.78], [-6.82, 1.97, 27.28], [-1.71, 0.98, 7.25], [-3.42, -0.01, 8.66], [-3.41, 1.97, 10.06], [-1.71, 0.98, 12.97], [-3.41, -0.0, 14.38], [-3.41, 1.97, 15.79], [-1.71, 0.98, 18.7], [-3.41, -0.0, 20.11], [-3.41, 1.97, 21.51], [-1.72, 0.9, 24.39], [-3.45, -0.1, 25.88], [-3.22, 1.9, 27.12], [-3.41, 3.93, 7.25], [-5.12, 2.94, 8.66], [-5.12, 4.92, 10.06], [-3.41, 3.94, 12.97], [-5.12, 2.96, 14.38], [-5.12, 4.93, 15.79], [-3.41, 3.94, 18.7], [-5.12, 2.96, 20.11], [-5.12, 4.93, 21.51], [-3.47, 4.01, 24.4], [-5.08, 2.88, 25.77], [-5.08, 4.8, 27.4], [-6.83, 3.93, 7.25], [-1.71, 8.85, 8.66], [-6.83, -3.94, 10.06], [-6.82, 3.94, 12.97], [0.0, 0.0, 14.38], [-6.82, -3.94, 15.79], [-6.82, 3.94, 18.7], [0.0, 0.0, 20.11], [-6.82, -3.94, 21.51], [-6.77, 3.96, 24.45], [-6.77, -5.84, 25.78], [-6.85, -3.74, 27.12], [-6.83, -1.98, 7.25], [-1.71, 2.94, 8.66], [-1.71, 4.92, 10.06], [-6.82, -1.97, 12.97], [-1.71, 2.96, 14.38], [-1.71, 4.93, 15.79], [-6.82, -1.97, 18.7], [-1.71, 2.96, 20.11], [-1.71, 4.93, 21.51], [-6.73, -1.94, 24.39], [-1.7, 2.95, 25.5], [-1.86, 4.8, 27.12], [-1.71, 6.89, 7.25], [-3.42, 5.9, 8.66], [-1.71, -0.99, 10.06], [-1.71, 6.9, 12.97], [-3.41, 5.91, 14.38], [-1.71, -0.98, 15.79], [-1.71, 6.9, 18.7], [-3.41, 5.91, 20.11], [-1.71, -0.98, 21.51], [-1.75, 6.94, 24.45], [-3.49, 6.01, 25.88], [-1.61, -0.88, 27.4], [-5.97, -2.45, 40.75], [-3.41, -1.95, 39.81], [-5.97, 4.45, 39.04], [-5.97, -2.45, 38.05], [-3.41, -1.96, 37.11], [-5.97, 4.45, 36.15], [-5.98, -2.45, 35.2], [-3.42, -1.96, 34.27], [-5.98, 4.47, 33.3], [-5.99, -2.45, 32.37], [-3.41, -1.96, 31.36], [-6.02, 4.48, 30.59], [-6.0, -2.6, 29.39], [-3.41, -1.96, 28.68], [-3.41, 4.94, 40.75], [-7.68, -0.47, 39.81], [-1.71, 2.97, 39.04], [-3.41, 4.94, 38.05], [-7.68, -0.48, 37.11], [-1.71, 2.97, 36.15], [-3.42, 4.94, 35.2], [-7.68, -0.48, 34.27], [-1.71, 2.97, 33.32], [-3.41, 4.93, 32.38], [-7.65, -0.53, 31.44], [-1.7, 2.97, 30.49], [-3.27, 4.99, 29.38], [-7.31, -0.43, 28.81], [-6.82, 1.99, 40.75], [-4.26, 2.48, 39.81], [-5.12, 0.02, 39.04], [-6.83, 1.99, 38.05], [-4.27, 2.48, 37.11], [-5.12, 0.01, 36.15], [-6.83, 1.98, 35.2], [-4.27, 2.48, 34.27], [-5.1, 0.01, 33.3], [-6.83, 1.98, 32.45], [-4.24, 2.52, 31.44], [-5.07, 0.03, 30.59], [-6.83, 1.98, 29.78], [-4.5, 2.76, 28.82], [-2.56, 0.51, 40.75], [-6.82, -4.91, 39.81], [-2.56, 7.4, 39.04], [-2.56, 0.51, 38.05], [-6.83, -4.91, 37.11], [-2.56, 7.4, 36.15], [-2.56, 0.51, 35.2], [-6.83, -4.91, 34.27], [-2.58, 7.38, 33.3], [-2.56, 0.51, 32.37], [-6.89, -4.91, 31.44], [-2.57, 7.34, 30.59], [-2.68, 0.6, 29.39], [-0.13, 0.65, 28.82]], "relaxed_positions_A": [[-3.41, -1.98, 7.25], [-5.12, -2.97, 8.66], [-5.12, -0.99, 10.06], [-3.41, -1.97, 12.97], [-5.12, -2.96, 14.38], [-5.12, -0.98, 15.79], [-3.41, -1.97, 18.7], [-5.12, -2.96, 20.11], [-5.12, -0.98, 21.51], [-3.41, -1.96, 24.44], [-5.04, -2.89, 25.91], [-5.24, -0.95, 27.44], [-5.12, 0.98, 7.25], [-6.83, -0.01, 8.66], [-6.83, 1.97, 10.06], [-5.12, 0.98, 12.97], [-6.82, 0.0, 14.38], [-6.82, 1.97, 15.79], [-5.12, 0.98, 18.7], [-6.82, 0.0, 20.11], [-6.82, 1.97, 21.51], [-5.12, 0.92, 24.44], [-6.94, 0.03, 25.76], [-6.83, 1.99, 27.25], [-1.71, 0.98, 7.25], [-3.42, -0.01, 8.66], [-3.41, 1.97, 10.06], [-1.71, 0.98, 12.97], [-3.41, 0.0, 14.38], [-3.41, 1.97, 15.79], [-1.71, 0.98, 18.7], [-3.41, 0.0, 20.11], [-3.41, 1.97, 21.51], [-1.73, 0.91, 24.4], [-3.44, -0.09, 25.9], [-3.25, 1.91, 27.18], [-3.41, 3.93, 7.25], [-5.12, 2.94, 8.66], [-5.12, 4.92, 10.06], [-3.41, 3.94, 12.97], [-5.12, 2.96, 14.38], [-5.12, 4.93, 15.79], [-3.41, 3.94, 18.7], [-5.12, 2.96, 20.11], [-5.12, 4.93, 21.51], [-3.47, 4.01, 24.4], [-5.08, 2.85, 25.76], [-5.09, 4.82, 27.43], [-6.83, 3.93, 7.25], [-1.71, 8.85, 8.66], [-6.83, -3.94, 10.06], [-6.82, 3.94, 12.97], [0.0, 0.0, 14.38], [-6.82, -3.94, 15.79], [-6.82, 3.94, 18.7], [0.0, 0.0, 20.11], [-6.82, -3.94, 21.51], [-6.76, 3.98, 24.44], [-6.75, -5.8, 25.75], [-6.86, -3.75, 27.18], [-6.83, -1.98, 7.25], [-1.71, 2.94, 8.66], [-1.71, 4.92, 10.06], [-6.82, -1.97, 12.97], [-1.71, 2.96, 14.38], [-1.71, 4.93, 15.79], [-6.82, -1.97, 18.7], [-1.71, 2.96, 20.11], [-1.71, 4.93, 21.51], [-6.74, -1.94, 24.4], [-1.71, 2.96, 25.58], [-1.84, 4.82, 27.18], [-1.71, 6.89, 7.25], [-3.42, 5.9, 8.66], [-1.71, -0.99, 10.06], [-1.71, 6.9, 12.97], [-3.41, 5.91, 14.38], [-1.71, -0.98, 15.79], [-1.71, 6.9, 18.7], [-3.41, 5.91, 20.11], [-1.71, -0.98, 21.51], [-1.76, 6.94, 24.43], [-3.48, 5.96, 25.88], [-1.63, -0.9, 27.44], [-5.97, -2.46, 40.8], [-3.41, -1.97, 39.87], [-5.97, 4.43, 39.09], [-5.97, -2.46, 38.1], [-3.42, -1.97, 37.16], [-5.98, 4.43, 36.2], [-5.98, -2.47, 35.26], [-3.42, -1.97, 34.32], [-5.98, 4.44, 33.36], [-5.98, -2.47, 32.45], [-3.42, -1.97, 31.46], [-6.02, 4.47, 30.67], [-6.0, -2.61, 29.48], [-3.43, -1.97, 28.8], [-3.41, 4.92, 40.8], [-7.68, -0.49, 39.87], [-1.71, 2.95, 39.09], [-3.41, 4.92, 38.1], [-7.68, -0.49, 37.16], [-1.71, 2.95, 36.2], [-3.42, 4.92, 35.26], [-7.68, -0.5, 34.32], [-1.71, 2.95, 33.38], [-3.41, 4.92, 32.45], [-7.66, -0.53, 31.5], [-1.71, 2.95, 30.61], [-3.28, 4.99, 29.47], [-7.27, -0.44, 28.87], [-6.82, 1.97, 40.8], [-4.27, 2.46, 39.87], [-5.12, -0.0, 39.09], [-6.83, 1.97, 38.1], [-4.27, 2.46, 37.16], [-5.12, -0.0, 36.2], [-6.83, 1.97, 35.26], [-4.27, 2.46, 34.32], [-5.11, -0.0, 33.36], [-6.83, 1.97, 32.5], [-4.25, 2.5, 31.5], [-5.07, 0.02, 30.67], [-6.82, 1.97, 29.78], [-4.5, 2.81, 28.87], [-2.56, 0.49, 40.8], [-6.82, -4.92, 39.87], [-2.56, 7.39, 39.09], [-2.56, 0.49, 38.1], [-6.83, -4.93, 37.16], [-2.56, 7.39, 36.2], [-2.56, 0.49, 35.26], [-6.83, -4.93, 34.32], [-2.57, 7.37, 33.36], [-2.56, 0.5, 32.45], [-6.88, -4.93, 31.5], [-2.58, 7.33, 30.67], [-2.68, 0.58, 29.48], [-0.17, 0.6, 28.86]], "largest_force_eV_per_A": 0.047}, "notes_on_the_results": {"warnings": ["The Fermi level has reached r²SCAN's own conduction band, whose carriers hold it back, so the barriers are less sure. The edges are read just behind the relaxed atoms."]}, "run_times": ["structure search with the learned potential PET-MAD and D3 (140 atoms): 255 s on 16 vCPUs (AMD EPYC).", "r²SCAN+rVV10 potentials and edges of a bulk crystal in our DFT code (3 atoms): 9 s on 16 vCPUs (Intel Xeon).", "HSE06 band edges of a bulk crystal in our DFT code (3 atoms): 12 s on 16 vCPUs (Intel Xeon).", "r²SCAN+rVV10 relaxation of a slab in our DFT code, 5 runs (56 to 140 atoms): 25 to 971 s each on 16 vCPUs (AMD EPYC, Intel Xeon).", "r²SCAN+rVV10 single point of a slab in our DFT code, 5 runs (56 to 140 atoms): 56 to 728 s each on 16 vCPUs (AMD EPYC, Intel Xeon)."]}